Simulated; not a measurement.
{"formula": "Ba3Ca(CN2)N2", "space_group": "Pnma", "property": "orbital make-up of the electronic states", "method": {"name": "r²SCAN, with Löwdin's projections of the states", "program": "our DFT code", "known_error": "In our tests on 61 crystals, our DFT code and VASP agreed within 0.05 eV on a centre and 1 point on a share nine times in ten, but another choice of orbitals often changes a share by 10 to 60% of itself, and typically moves a centre by 0.1 eV, or by 0.3 for an early metal's d and 0.7 for a metal's p."}, "notes": ["Our DFT code projects the states on free atoms' orbitals, made orthogonal by Löwdin's method, and our own script averages over energy, so counts and shares are approximate.", "A shell's centre is the mean energy of the middle 80% of its filled states, over all its element's atoms, and its marks are the means around their 10% and 90% points. Its count includes its share of the bonds, so a formally empty shell has one too.", "What a shell has below the lowest energy that is counted, as in the 2s bands of N, O and F, is left out, so its count can be short.", "Energies are from the valence-band top, and states are counted down to −12 eV, or −17 for Ba 5p. A shell may have gaps between its marks, so its centre is a mean and needn't be a level. Weight in a distant band can pull a mark far out, and the centre too.", "The shares of the highest filled and the lowest empty state are means over any states that are degenerate with them. Those within 0.3 eV can differ, since a flatter band nearby can outweigh that state.", "The rest of the states lies in shells that aren't named, such as most elements' outer s, or in no orbital, as between the atoms. Most metals' empty p shells aren't projected on, so their neighbours' counts and shares take in part of that weight.", "The empty d shells of Ba and Ca are projected on for the shares, and not for the counts.", "The d shells of Ba and Ca are wide enough to take in part of the neighbours' states, so their weight in the filled states can be too high.", "These states are calculated without spin–orbit coupling, which would split Ba 5p.", "The remaining notes are on the crystal's structure and ground state.", "The gap in r²SCAN is typically 20 to 30% too narrow, by our tests."], "structure": {"cell": {"a": 12.72, "b": 3.935, "c": 14.876}, "sites": [["Ba", "4c", 0.1011, 0.25, 0.1038], ["Ba", "4c", 0.1226, 0.25, 0.5373], ["Ba", "4c", 0.3369, 0.25, 0.253], ["Ca", "4c", 0.4027, 0.25, 0.8202], ["C", "4c", 0.1649, 0.25, 0.9132], ["N", "4c", 0.0717, 0.25, 0.891], ["N", "4c", 0.2578, 0.25, 0.937], ["N", "4c", 0.2947, 0.25, 0.6865], ["N", "4c", 0.4963, 0.25, 0.1317]], "relaxed_in": "r²SCAN", "starting_structure": "a guess, made by putting other elements into another crystal's structure, and relaxing or resizing it with learned potentials"}, "values": {"filled_shells": {"Ba 5p": {"electrons_per_atom": 5.9, "centre_eV": -12.61, "lower_mark_eV": -13.5, "upper_mark_eV": -11.2}, "C 2p": {"electrons_per_atom": 2.0, "centre_eV": -6.4, "lower_mark_eV": -6.5, "upper_mark_eV": -6.1}, "N 2p": {"electrons_per_atom": 4.4, "centre_eV": -2.09, "lower_mark_eV": -6.5, "upper_mark_eV": -0.2}}, "shares_within_0.3_eV_of_the_valence_band_top_percent": {"N 2p": 74, "Ba 5d": 14, "Ca 3d": 4, "the rest": 8}, "shares_within_0.3_eV_of_the_conduction_band_bottom_percent": {"Ba 5d": 80, "Ca 3d": 8, "N 2p": 4, "C 2p": 2, "the rest": 5}, "shares_of_the_highest_filled_state_percent": {"N 2p": 78, "Ba 5d": 11, "Ca 3d": 3, "the rest": 8}, "shares_of_the_lowest_empty_state_percent": {"Ba 5d": 84, "Ca 3d": 6, "N 2p": 3, "C 2p": 1, "the rest": 6}}, "ground_state": {"method": "r²SCAN", "program": "our DFT code", "energy_above_hull_meV_per_atom": 1, "magnetic_order": "none"}, "notes_on_the_results": {"notes": ["The highest energy at which Ba 5p holds most of the states is −12.02 eV, and the next band begins 1.05 eV above that."]}, "run_times": {"this_property": ["Our DFT code, r²SCAN single point with density of states, 2 runs (36 atoms, 63 k-points, 280-point k-mesh for the density of states): 99 s to 1.8 min each on 16 vCPUs (AMD EPYC).", "Of these, the runs added for the analysis of the shells (methods run: r²SCAN) used 26 vCPU-minutes.", "Of these, the runs added for the analysis of the band edges (methods run: r²SCAN) used 29 vCPU-minutes.", "A calculation may also rest on runs that weren't added for it."]}}